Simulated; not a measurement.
{"subject": "Diffusion of C along the Σ9 (221)[1-10] symmetric tilt boundary of Ir (fcc)", "series": ["Solutes and the host's own atoms diffusing along the Σ9 (221)[1-10] symmetric tilt boundary of Ir (fcc), in which the moving element changes", "Diffusion of C along grain boundaries of Ir (fcc), in which the boundary changes", "Diffusion of C along the Σ9 (221)[1-10] symmetric tilt boundary of metals, in which the host changes"], "method": "Plane-wave PAW r²SCAN, at a cutoff of 570 eV, with no spin–orbit coupling, zero-point energy, tunnelling or entropy. The periodic cell has 152 sites and one defect, 9.8 Å from its images. Its size is fixed, as are the atoms at its second boundary, 12.5 Å away. The perfect crystal's cell has 108 sites, and meshes that are about as dense. A learned potential proposed the defect's forms and the hops between them, some of several atoms at once, within about 4.5 Å of the boundary. An optimiser of ours then relaxed on r²SCAN's forces the forms that might be lowest, and the forms and saddles of the lowest routes, aiming at 0.03 eV/Å, on 4 k-points and with a Gaussian smearing of 0.25 eV. Those runs had no spin. Hops in which atoms pass from site to site in a ring round the cell were left out. Each relaxed hop was traced from end to end, in steps that move no atom by more than about 1 Å, so a short one may have no points but its ends and its top. No frequencies were calculated. Each energy is a single point on 28 k-points, with a search for lower electronic states, extrapolated from a smearing of 0.15 eV. There the program solves a few k-points and interpolates to the rest, and the search's trials take a coarser mesh. The other methods are such single points on r²SCAN's deciding structures, on 28 k-points, scaled to their own volume of Ir: PBEsol (390 eV, lengths × 0.9959) and RPBE (390 eV, lengths × 1.011). Lengths, charges and moments are r²SCAN's. A route is a chain of hops that carries C on without end, at least partly along the named direction, and its migration barrier is its highest point over that defect's lowest form. Each activation energy counts from the lowest state in its own cell, so where the boundary binds the mover it can have a higher one than the crystal and still carry more. An activation energy adds the cost of forming that defect from the lowest state of C in the same cell, with the host's atoms taken from or given to the perfect crystal. C was made to travel only as an interstitial.", "known_errors": "In random cases without a gap, a second search, twice as hard and on another potential, changed the easiest direction's value by 0.03 eV on average (2% of the mean value), and by over 0.1 eV in 4 of 32, and the other direction's by 0.02 eV on average (1% of the mean value), and by over 0.1 eV in 3 of 32. In tests, mostly of metals' grain boundaries, a new search in a cell of about twice the area changed the easiest direction's value by 0.15 eV on average (8% of the mean value), and by over 0.1 eV in 7 of 12, and the other direction's by 0.13 eV on average (6% of the mean value), and by over 0.1 eV in 3 of 11. One ordered boundary or interface at 0 K isn't a real one, which is more disordered and has many routes.", "lab_check": "This sort missed its lab check, of activation energies in metals. Differences between guests in one metal were off by 0.41 eV, or 148% of their measured size. Differences between metals' self-diffusion were off by 0.50 eV, or 54% of their measured size. Most guests' measurements are of the triple product, which includes segregation, and were compared with the route's top over the guest in the perfect crystal. The median of three of our higher-energy boundaries stood for a polycrystal. Each was taken in its easiest direction, though a real polycrystal needs the harder ones too.", "clean_boundary": {"method": "r²SCAN", "crystal": "fcc", "sigma": 9, "disorientation_deg": 38.94, "energy_J_m2": 1.286, "excess_volume_A": 0.3, "work_of_separation_J_m2": 4.45, "roomiest_hole_radius_A": 2.12, "roomiest_hole_radius_in_the_bulk_A": 1.92, "repeat_in_coincidence_cells": 1, "found_by": "A search of 1,811 trials on interatomic potentials, ranked by the learned PET-MAD, varied the grains' slide, the boundary's number of atoms and its repeat, at the crystal's composition. r²SCAN relaxed the lowest candidates, and this is the lowest of those that ended soundly, or the simplest that ties with it."}, "in_the_perfect_crystal": [{"defect": "C on a site", "searched": {"PET-MAD": {"starts": 5, "forms": 1}, "r²SCAN": {"forms": 1}}, "forms": [{"form": "A", "C": {"neighbours_A": {"Ir": [1.99, 1.99, 1.99, 1.99, 2.05]}, "next_atom_beyond_those_A": 3.32, "Voronoi_volume_A3": 11.3, "from_the_nearest_Ir_site_A": 1.87, "Bader_charge_e": -0.59}, "over_the_lowest_form_eV": {"r²SCAN": 0.0}}], "lowest_form_over_the_lowest_state_of_C_here_eV": {"r²SCAN": 0.56, "PBEsol": 0.84, "RPBE": 0.58}}, {"defect": "C as an interstitial", "searched": {"PET-MAD": {"starts": 23, "forms": 2, "paths": 8}, "r²SCAN": {"forms": 2, "paths": 1}}, "forms": [{"form": "A", "C": {"neighbours_A": {"Ir": [2.03, 2.03, 2.03, 2.03, 2.03, 2.03]}, "next_atom_beyond_those_A": 3.37, "Voronoi_volume_A3": 8.4, "Bader_charge_e": -0.67}, "over_the_lowest_form_eV": {"r²SCAN": 0.0}}, {"form": "B", "C": {"neighbours_A": {"Ir": [1.9, 1.9, 1.9, 1.9]}, "next_atom_beyond_those_A": 3.2, "Voronoi_volume_A3": 10.2, "Bader_charge_e": -0.52}, "over_the_lowest_form_eV": {"r²SCAN": 0.63}}], "lowest_form_over_the_lowest_state_of_C_here_eV": {"r²SCAN": 0.0, "PBEsol": 0.0, "RPBE": 0.0}, "main_hops": [{"hop": 1, "between_forms": ["A", "B"], "atoms_that_move_A": [["C", 1.66]], "C_at_the_top": {"neighbours_A": {"Ir": [1.85, 1.85, 1.85]}, "next_atom_beyond_those_A": 2.44, "Voronoi_volume_A3": 9.5, "Bader_charge_e": -0.49}, "top_over_its_two_ends_eV": {"r²SCAN": [1.55, 0.92]}, "top_over_the_lowest_form_eV": {"r²SCAN": 1.55}}], "lowest_route_in_any_direction": {"hops_in_a_repeat": 2, "repeat_A": 2.72, "highest_hop": 1, "migration_barrier_eV": {"r²SCAN": 1.55, "PBEsol": 1.73, "RPBE": 1.49}}}], "at_the_boundary": [{"defect": "C on a site", "searched": {"PET-MAD": {"starts": 23, "forms": 12}, "r²SCAN": {"forms": 3}}, "forms": [{"form": "A", "C": {"height_A": 0.93, "neighbours_A": {"Ir": [1.94, 2.01, 2.01, 2.07]}, "next_atom_beyond_those_A": 3.08, "Voronoi_volume_A3": 13.2, "from_the_nearest_Ir_site_A": 1.81, "Bader_charge_e": -0.47}, "over_the_lowest_form_eV": {"r²SCAN": 0.0}}], "lowest_form_over_the_lowest_state_of_C_here_eV": {"r²SCAN": 1.01, "PBEsol": 1.18, "RPBE": 0.95}}, {"defect": "C as an interstitial", "searched": {"PET-MAD": {"starts": 71, "forms": 24, "paths": 248}, "r²SCAN": {"forms": 6, "paths": 6, "further_tops_looked_at": 3}}, "forms": [{"form": "A", "C": {"height_A": 0.94, "neighbours_A": {"Ir": [2.01, 2.03, 2.05, 2.07, 2.07]}, "next_atom_beyond_those_A": 3.08, "Voronoi_volume_A3": 10.9, "Bader_charge_e": -0.55}, "over_the_lowest_form_eV": {"r²SCAN": 0.0}}, {"form": "B", "C": {"height_A": 0.35, "neighbours_A": {"Ir": [2.05, 2.06, 2.07, 2.08]}, "next_atom_beyond_those_A": 2.46, "Voronoi_volume_A3": 10.4, "Bader_charge_e": -0.55}, "over_the_lowest_form_eV": {"r²SCAN": 0.54}}, {"form": "C", "C": {"height_A": 0.37, "neighbours_A": {"Ir": [1.97, 1.97, 1.98, 1.98, 2.01]}, "next_atom_beyond_those_A": 2.87, "Voronoi_volume_A3": 9.7, "Bader_charge_e": -0.65}, "over_the_lowest_form_eV": {"r²SCAN": 1.01}}, {"form": "D", "C": {"height_A": 2.03, "neighbours_A": {"Ir": [1.9, 1.95, 1.95, 1.96]}, "next_atom_beyond_those_A": 2.73, "Voronoi_volume_A3": 10.5, "Bader_charge_e": -0.49}, "over_the_lowest_form_eV": {"r²SCAN": 1.36}}, {"form": "E", "C": {"height_A": 2.16, "neighbours_A": {"Ir": [1.91, 2.05, 2.05, 2.07, 2.07]}, "next_atom_beyond_those_A": 2.65, "Voronoi_volume_A3": 9.5, "Bader_charge_e": -0.55}, "over_the_lowest_form_eV": {"r²SCAN": 1.59}}, {"form": "F", "C": {"height_A": 0.99, "neighbours_A": {"Ir": [1.84, 1.88, 1.88, 1.99]}, "next_atom_beyond_those_A": 2.93, "Voronoi_volume_A3": 10.5, "Bader_charge_e": -0.51}, "over_the_lowest_form_eV": {"r²SCAN": 2.01}}], "lowest_form_over_the_lowest_state_of_C_here_eV": {"r²SCAN": 0.0, "PBEsol": 0.0, "RPBE": 0.0}, "main_hops": [{"hop": 1, "between_forms": ["A", "B"], "atoms_that_move_A": [["C", 1.54]], "C_at_the_top": {"height_A": 0.62, "neighbours_A": {"Ir": [1.95, 1.97, 2.0, 2.28, 2.43]}, "next_atom_beyond_those_A": 2.81, "Voronoi_volume_A3": 10.9, "Bader_charge_e": -0.49}, "top_over_its_two_ends_eV": {"r²SCAN": [0.63, 0.09]}, "top_over_the_lowest_form_eV": {"r²SCAN": 0.63}}, {"hop": 2, "between_forms": ["D", "E"], "atoms_that_move_A": [["C", 1.4]], "C_at_the_top": {"height_A": 1.95, "neighbours_A": {"Ir": [1.89, 1.93, 1.94]}, "next_atom_beyond_those_A": 2.32, "Voronoi_volume_A3": 10.0, "Bader_charge_e": -0.5}, "top_over_its_two_ends_eV": {"r²SCAN": [0.62, 0.38]}, "top_over_the_lowest_form_eV": {"r²SCAN": 1.97}}, {"hop": 3, "between_forms": ["B", "F"], "atoms_that_move_A": [["C", 1.88]], "C_at_the_top": {"height_A": 0.95, "neighbours_A": {"Ir": [1.86, 1.86, 1.86]}, "next_atom_beyond_those_A": 2.39, "Voronoi_volume_A3": 11.0, "Bader_charge_e": -0.48}, "top_over_its_two_ends_eV": {"r²SCAN": [1.66, 0.2]}, "top_over_the_lowest_form_eV": {"r²SCAN": 2.21}}, {"hop": 4, "between_forms": ["F", "D"], "atoms_that_move_A": [["C", 1.17]], "C_at_the_top": {"height_A": 1.27, "neighbours_A": {"Ir": [1.89, 1.9, 1.9, 1.97]}, "next_atom_beyond_those_A": 2.49, "Voronoi_volume_A3": 10.0, "Bader_charge_e": -0.58}, "top_over_its_two_ends_eV": {"r²SCAN": [0.24, 0.88]}, "top_over_the_lowest_form_eV": {"r²SCAN": 2.24}}, {"hop": 5, "between_forms": ["C", "E"], "atoms_that_move_A": [["C", 1.79]], "C_at_the_top": {"height_A": 1.44, "neighbours_A": {"Ir": [1.86, 1.91, 1.91]}, "next_atom_beyond_those_A": 2.58, "Voronoi_volume_A3": 10.3, "Bader_charge_e": -0.45}, "top_over_its_two_ends_eV": {"r²SCAN": [1.27, 0.69]}, "top_over_the_lowest_form_eV": {"r²SCAN": 2.29}}], "lowest_route_along_[1-10]": {"hops_in_a_repeat": 2, "repeat_A": {"[1-10]": 2.72, "[11-4]": 0.0}, "highest_hop": 1, "migration_barrier_eV": {"r²SCAN": 0.63, "PBEsol": 0.61, "RPBE": 0.58}}, "lowest_route_along_[11-4]": {"hops_in_a_repeat": 10, "repeat_A": {"[1-10]": 2.72, "[11-4]": 8.16}, "highest_hop": 5, "migration_barrier_eV": {"r²SCAN": 2.29, "PBEsol": 2.45, "RPBE": 2.1}}}], "result": {"in the perfect crystal": {"carried_in_r²SCAN_by": "C as an interstitial", "activation_energy_eV": {"r²SCAN": 1.55, "PBEsol": 1.73, "RPBE": 1.49}}, "along [1-10]": {"carried_in_r²SCAN_by": "C as an interstitial", "activation_energy_eV": {"r²SCAN": 0.63, "PBEsol": 0.61, "RPBE": 0.58}}, "along [11-4]": {"carried_in_r²SCAN_by": "C as an interstitial", "activation_energy_eV": {"r²SCAN": 2.29, "PBEsol": 2.45, "RPBE": 2.1}}, "segregation_energy_eV_negative_if_bound": {"r²SCAN": -1.74, "PBEsol": -1.71, "RPBE": -1.51}, "easiest_top_over_the_lowest_state_in_the_perfect_crystal_eV": {"r²SCAN": -1.11, "PBEsol": -1.1, "RPBE": -0.93}, "easiest_direction_less_the_perfect_crystal_eV": {"r²SCAN": -0.92, "PBEsol": -1.13, "RPBE": -0.9}, "agreement": "The methods agree on the sign. In r²SCAN, PBEsol and RPBE the activation energy is lower along the boundary. They span 0.23 eV, or 20% of the largest.", "with_the_segregation_energy_counted": {"about": "That difference plus the segregation energy is the change in the activation energy of the flux of C, while it's dilute and in equilibrium with the perfect crystal. A strongly bound one soon fills its sites, and then gains less.", "easiest_direction_less_the_perfect_crystal_eV": {"r²SCAN": -2.66, "PBEsol": -2.84, "RPBE": -2.42}, "agreement": "The methods agree on the sign. In r²SCAN, PBEsol and RPBE that flux has a lower activation energy along the boundary. They span 0.42 eV, or 15% of the largest."}, "log10_rates": {"about": "The common logarithm of (kT/h) exp(−E/kT), per second, with that activation energy as E. The prefactor is assumed, and entropies and correlation are left out, so it may be off by a few powers of ten.", "at_100_C": {"easiest direction": {"r²SCAN": 4.4, "PBEsol": 4.7, "RPBE": 5.1, "spread": 0.7}, "perfect crystal": {"r²SCAN": -8.0, "PBEsol": -10.5, "RPBE": -7.2, "spread": 3.3}}, "at_400_C": {"easiest direction": {"r²SCAN": 8.4, "PBEsol": 8.6, "RPBE": 8.8, "spread": 0.4}, "perfect crystal": {"r²SCAN": 1.5, "PBEsol": 0.2, "RPBE": 2.0, "spread": 1.8}}}}, "structures": {"of": "C as an interstitial, at the boundary, relaxed in r²SCAN", "cell_A": [[5.4376, 8.1564, 0.0], [-5.4376, 8.1564, 0.0], [0.0, 0.0, 24.9579]], "boundary_at_z_A": 12.48, "symbols": "Ir Ir Ir Ir Ir Ir Ir Ir Ir Ir Ir Ir Ir Ir Ir Ir Ir Ir Ir Ir Ir Ir Ir Ir Ir Ir Ir Ir Ir Ir Ir Ir Ir Ir Ir Ir Ir Ir Ir Ir Ir Ir Ir Ir Ir Ir Ir Ir Ir Ir Ir Ir Ir Ir Ir Ir Ir Ir Ir Ir Ir Ir Ir Ir Ir Ir Ir Ir Ir Ir Ir Ir Ir Ir Ir Ir Ir Ir Ir Ir Ir Ir Ir Ir Ir Ir Ir Ir Ir Ir Ir Ir Ir Ir Ir Ir Ir Ir Ir Ir Ir Ir Ir Ir Ir Ir Ir Ir Ir Ir Ir Ir Ir Ir Ir Ir Ir Ir Ir Ir Ir Ir Ir Ir Ir Ir Ir Ir Ir Ir Ir Ir Ir Ir Ir Ir Ir Ir Ir Ir Ir Ir Ir Ir Ir Ir Ir Ir Ir Ir Ir Ir C", "lowest_form_A": [[-0.68, 14.33, 0.55], [-2.04, 8.36, 1.16], [-0.68, 10.69, 1.72], [-2.04, 14.77, 23.24], [-0.68, 12.43, 23.79], [-2.04, 10.25, 24.41], [2.04, 6.18, 0.55], [0.68, 0.2, 1.16], [2.04, 2.53, 1.72], [0.68, 6.61, 23.24], [2.04, 4.28, 23.79], [0.68, 2.1, 24.41], [2.04, 14.33, 0.55], [0.68, 8.36, 1.16], [2.04, 10.69, 1.72], [0.68, 14.77, 23.24], [2.04, 12.43, 23.79], [0.68, 10.25, 24.41], [4.76, 14.33, 0.55], [3.4, 8.36, 1.16], [4.76, 10.69, 1.72], [3.4, 14.77, 23.24], [4.76, 12.43, 23.79], [3.4, 10.25, 24.41], [-2.04, 12.91, 2.4], [-0.68, 15.18, 3.05], [-2.04, 9.29, 3.67], [-0.68, 11.54, 4.3], [-2.04, 13.82, 4.97], [-0.68, 16.1, 5.6], [-2.04, 10.19, 6.23], [-0.68, 12.44, 6.86], [-2.04, 14.72, 7.49], [-0.68, 8.82, 8.18], [-2.04, 11.09, 8.78], [-0.68, 13.37, 9.41], [-2.05, 15.62, 10.08], [-0.65, 9.7, 10.76], [-2.04, 12.02, 11.28], [-0.7, 14.17, 11.96], [-2.01, 10.2, 13.05], [-0.69, 16.12, 13.65], [-2.05, 13.8, 14.23], [-0.68, 11.57, 14.89], [-2.04, 9.3, 15.54], [-0.68, 15.18, 16.17], [-2.04, 12.92, 16.8], [-0.68, 10.65, 17.46], [-2.04, 8.37, 18.09], [-0.68, 14.28, 18.73], [-2.04, 12.03, 19.36], [-0.68, 9.75, 19.99], [-2.04, 15.64, 20.66], [-0.68, 13.38, 21.28], [-2.04, 11.1, 21.9], [-0.68, 8.84, 22.56], [0.68, 4.75, 2.4], [2.04, 7.02, 3.05], [0.68, 1.14, 3.67], [2.04, 3.39, 4.3], [0.68, 5.66, 4.97], [2.04, 7.94, 5.6], [0.68, 2.03, 6.23], [2.04, 4.28, 6.87], [0.68, 6.56, 7.49], [2.04, 0.67, 8.13], [0.68, 2.93, 8.78], [2.04, 5.2, 9.41], [0.69, 7.46, 10.08], [2.04, 1.59, 10.74], [0.68, 3.86, 11.28], [2.04, 6.04, 11.94], [0.65, 2.04, 13.05], [2.04, 7.96, 13.65], [0.68, 5.64, 14.23], [2.04, 3.41, 14.9], [0.68, 1.14, 15.54], [2.04, 7.03, 16.17], [0.68, 4.77, 16.8], [2.04, 2.5, 17.46], [0.68, 0.21, 18.09], [2.04, 6.12, 18.73], [0.68, 3.88, 19.36], [2.04, 1.59, 19.99], [0.68, 7.48, 20.66], [2.04, 5.22, 21.28], [0.68, 2.95, 21.91], [2.04, 0.68, 22.56], [0.68, 12.91, 2.4], [2.04, 15.18, 3.05], [0.68, 9.29, 3.67], [2.04, 11.54, 4.3], [0.68, 13.81, 4.96], [2.04, 16.1, 5.59], [0.68, 10.18, 6.24], [2.04, 12.43, 6.86], [0.69, 14.71, 7.48], [2.04, 8.82, 8.17], [0.68, 11.08, 8.78], [2.04, 13.32, 9.39], [0.64, 15.61, 10.09], [2.04, 9.68, 10.77], [0.66, 12.0, 11.28], [2.04, 14.08, 12.0], [0.68, 10.15, 13.04], [2.04, 16.15, 13.59], [0.67, 13.8, 14.24], [2.04, 11.56, 14.9], [0.68, 9.3, 15.55], [2.04, 15.18, 16.18], [0.68, 12.92, 16.79], [2.04, 10.65, 17.46], [0.68, 8.37, 18.09], [2.04, 14.28, 18.74], [0.68, 12.03, 19.36], [2.04, 9.75, 19.99], [0.68, 15.64, 20.66], [2.04, 13.38, 21.28], [0.68, 11.1, 21.91], [2.04, 8.84, 22.56], [3.4, 12.91, 2.4], [4.76, 15.18, 3.05], [3.4, 9.29, 3.67], [4.76, 11.54, 4.3], [3.4, 13.81, 4.96], [4.76, 16.1, 5.6], [3.4, 10.18, 6.24], [4.76, 12.44, 6.86], [3.39, 14.71, 7.48], [4.76, 8.82, 8.18], [3.4, 11.08, 8.78], [4.75, 13.37, 9.42], [3.44, 15.61, 10.09], [4.73, 9.7, 10.76], [3.41, 12.0, 11.28], [4.78, 14.17, 11.96], [3.4, 10.15, 13.04], [4.76, 16.12, 13.65], [3.41, 13.8, 14.24], [4.76, 11.57, 14.89], [3.4, 9.3, 15.55], [4.76, 15.18, 16.17], [3.4, 12.92, 16.8], [4.76, 10.65, 17.46], [3.4, 8.37, 18.09], [4.76, 14.28, 18.73], [3.4, 12.03, 19.36], [4.76, 9.75, 19.99], [3.4, 15.64, 20.66], [4.76, 13.38, 21.28], [3.4, 11.1, 21.91], [4.76, 8.84, 22.56], [2.04, -0.26, 11.54]], "top_of_the_easiest_route_A": [[-0.68, 14.33, 0.55], [-2.04, 8.36, 1.16], [-0.68, 10.69, 1.72], [-2.04, 14.77, 23.24], [-0.68, 12.43, 23.79], [-2.04, 10.25, 24.41], [2.04, 6.18, 0.55], [0.68, 0.2, 1.16], [2.04, 2.53, 1.72], [0.68, 6.61, 23.24], [2.04, 4.28, 23.79], [0.68, 2.1, 24.41], [2.04, 14.33, 0.55], [0.68, 8.36, 1.16], [2.04, 10.69, 1.72], [0.68, 14.77, 23.24], [2.04, 12.43, 23.79], [0.68, 10.25, 24.41], [4.76, 14.33, 0.55], [3.4, 8.36, 1.16], [4.76, 10.69, 1.72], [3.4, 14.77, 23.24], [4.76, 12.43, 23.79], [3.4, 10.25, 24.41], [-2.04, 12.91, 2.4], [-0.68, 15.18, 3.05], [-2.04, 9.3, 3.67], [-0.68, 11.55, 4.3], [-2.04, 13.83, 4.97], [-0.68, 16.11, 5.6], [-2.03, 10.2, 6.24], [-0.66, 12.46, 6.85], [-2.03, 14.73, 7.5], [-0.67, 8.84, 8.16], [-2.02, 11.11, 8.77], [-0.67, 13.39, 9.42], [-2.06, 15.63, 10.08], [-0.66, 9.71, 10.74], [-2.04, 12.03, 11.29], [-0.71, 14.17, 11.96], [-2.01, 10.16, 13.04], [-0.73, 16.08, 13.69], [-2.05, 13.77, 14.22], [-0.69, 11.55, 14.89], [-2.05, 9.28, 15.55], [-0.69, 15.16, 16.18], [-2.05, 12.91, 16.8], [-0.68, 10.64, 17.47], [-2.04, 8.35, 18.09], [-0.68, 14.26, 18.73], [-2.04, 12.02, 19.36], [-0.68, 9.74, 19.99], [-2.04, 15.63, 20.66], [-0.68, 13.37, 21.29], [-2.04, 11.1, 21.9], [-0.68, 8.84, 22.56], [0.68, 4.76, 2.4], [2.04, 7.02, 3.05], [0.68, 1.14, 3.67], [2.04, 3.4, 4.3], [0.68, 5.67, 4.97], [2.04, 7.95, 5.6], [0.68, 2.04, 6.23], [2.05, 4.29, 6.87], [0.69, 6.57, 7.49], [2.05, 0.68, 8.14], [0.69, 2.94, 8.77], [2.04, 5.22, 9.41], [0.68, 7.48, 10.08], [2.08, 1.61, 10.72], [0.67, 3.9, 11.3], [2.04, 6.05, 11.94], [0.65, 1.99, 13.01], [2.03, 7.95, 13.66], [0.67, 5.62, 14.21], [2.03, 3.38, 14.89], [0.66, 1.12, 15.56], [2.03, 7.01, 16.17], [0.67, 4.75, 16.79], [2.03, 2.48, 17.46], [0.67, 0.2, 18.09], [2.03, 6.11, 18.73], [0.68, 3.86, 19.36], [2.04, 1.58, 19.99], [0.68, 7.47, 20.66], [2.04, 5.22, 21.28], [0.68, 2.94, 21.9], [2.04, 0.68, 22.56], [0.68, 12.92, 2.4], [2.04, 15.18, 3.05], [0.68, 9.3, 3.67], [2.04, 11.55, 4.3], [0.68, 13.82, 4.95], [2.04, 16.11, 5.6], [0.68, 10.2, 6.23], [2.04, 12.44, 6.86], [0.69, 14.72, 7.48], [2.04, 8.84, 8.17], [0.68, 11.1, 8.78], [2.04, 13.37, 9.4], [0.66, 15.65, 10.18], [2.03, 9.71, 10.75], [0.68, 12.02, 11.29], [2.06, 14.14, 11.95], [0.68, 10.13, 13.03], [2.04, 16.1, 13.65], [0.67, 13.78, 14.23], [2.03, 11.55, 14.89], [0.67, 9.28, 15.55], [2.03, 15.15, 16.2], [0.67, 12.91, 16.79], [2.03, 10.64, 17.47], [0.67, 8.36, 18.09], [2.04, 14.26, 18.75], [0.67, 12.02, 19.36], [2.04, 9.74, 19.99], [0.68, 15.63, 20.66], [2.04, 13.37, 21.28], [0.68, 11.1, 21.91], [2.04, 8.83, 22.56], [3.4, 12.91, 2.4], [4.76, 15.18, 3.05], [3.4, 9.3, 3.67], [4.76, 11.55, 4.3], [3.4, 13.82, 4.96], [4.76, 16.11, 5.6], [3.4, 10.19, 6.24], [4.76, 12.45, 6.86], [3.4, 14.72, 7.49], [4.77, 8.83, 8.18], [3.4, 11.1, 8.78], [4.76, 13.38, 9.41], [3.44, 15.61, 10.04], [4.7, 9.75, 10.7], [3.4, 12.02, 11.3], [4.76, 14.21, 11.94], [3.38, 10.13, 13.03], [4.76, 16.11, 13.66], [3.39, 13.78, 14.23], [4.75, 11.54, 14.88], [3.38, 9.29, 15.55], [4.75, 15.17, 16.17], [3.39, 12.91, 16.79], [4.75, 10.64, 17.46], [3.39, 8.36, 18.09], [4.75, 14.27, 18.73], [3.4, 12.02, 19.36], [4.75, 9.74, 19.99], [3.4, 15.63, 20.66], [4.76, 13.37, 21.29], [3.4, 11.1, 21.91], [4.76, 8.84, 22.56], [1.38, 0.16, 11.86]]}, "run_times": ["search for forms and paths on the learned potential PET-MAD, 14 runs (108 to 153 atoms): 1 to 684 s each on 8 vCPUs (AMD EPYC, AMD EPYC 9755, Intel Xeon).", "search for forms and paths on the learned potential PET-MAD, 2 runs (152 to 153 atoms): 20 to 2,501 s each on 16 vCPUs (AMD EPYC, AMD EPYC 9755).", "r²SCAN relaxations of forms, paths and saddles in the DFT code, 16 runs (152 to 153 atoms): 290 to 1,454 s each on 16 vCPUs (AMD EPYC, Intel Xeon).", "force constants on the learned potential PET-MAD, from which DFT's optimiser starts (152 atoms): 59 s on 8 vCPUs (AMD EPYC 9755).", "r²SCAN relaxations of forms, paths and saddles in the DFT code (152 atoms): 14 s on one H100.", "r²SCAN single point, with a search for lower electronic states, in the DFT code (152 atoms): 50 s on one H100.", "PBEsol stresses of the perfect crystal, for its lattice, in the DFT code (1 atoms): 5 s on 16 vCPUs (AMD EPYC).", "PBEsol single point, with a search for lower electronic states, in the DFT code, 9 runs (108 to 153 atoms): 20 to 31 s each on one H100.", "RPBE stresses of the perfect crystal, for its lattice, in the DFT code (1 atoms): 5 s on 16 vCPUs (AMD EPYC).", "RPBE single point, with a search for lower electronic states, in the DFT code, 9 runs (108 to 153 atoms): 21 to 36 s each on one H100.", "r²SCAN single point, with a search for lower electronic states, in the DFT code, 15 runs (108 to 153 atoms): 472 to 5,060 s each on 16 vCPUs (AMD EPYC, AMD EPYC 9755, Intel Xeon, Intel Xeon 6975P-C).", "r²SCAN single point, with a search for lower electronic states, in the DFT code, 2 runs (108 to 152 atoms): 49 to 52 s each on one H200.", "r²SCAN relaxations of forms, paths and saddles in the DFT code, 4 runs (108 to 109 atoms): 224 to 365 s each on 8 vCPUs (AMD EPYC).", "PBEsol single point, with a search for lower electronic states, in the DFT code (108 atoms): 110 s on 16 vCPUs (AMD EPYC).", "RPBE single point, with a search for lower electronic states, in the DFT code (108 atoms): 113 s on 16 vCPUs (AMD EPYC)."]}